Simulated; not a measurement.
{"series": "Ti5Si3 (Mn5Si3 type) with any excess held in solution", "what_changes": "the composition", "about": "These values are gathered from the members' own records, and the series may have further members that aren't given here. A pair of members is compared in the methods that have both. The methods disagree on it if two put it in opposite orders, each by more than any stated margin, and it's otherwise too close to tell if one is within that margin. Signs are counted likewise. A percentage is null where the mean size is within the margin. Agreement between methods doesn't show that they're right.", "quantities": [{"quantity": "the activation energy for carrying Si through the bulk, in the direction where it's least, in eV", "methods_and_checks": ["Plane-wave DFT, on the structures of each member's meta-GGA, which began from a learned potential's search. PBEsol and RPBE are single points. An activation energy is the slope of the net transport's Arrhenius plot at 300 °C, with dilute defects in equilibrium, and includes their formation. In a compound a tracer's can be lower. This method missed its lab check. The main method differed from the measured values of 12 energies of vacancies' formation and migration by 12% on average; 5 elements' activation energies of self-diffusion by 3% on average; 5 elements' diffusion coefficients at high temperatures by a factor of 6.9 on average (all too low); 7 tracers' activation energies in compounds by 27% on average (5 too high); and 4 tracers' diffusion coefficients in compounds by a factor of 110 on average (all too low). Those are in Al, Co, Cu, Mo, MoSi2, Ni2Si, Ni3Al, NiAl, TiAl and W, and we found no firm value for Ru, Rh or Ir. Only the compounds' tracers were outside our limits. Compounds were taken as exactly stoichiometric, though a slight excess of one element can move their energies by more than these misses."], "members": [{"member": "0.2 at.% more Ti", "note": "For the Ti antisite with a vacancy: The potential's search left paths untried or unsettled that might be lower in the basal plane. The search found other magnetic states, lower by up to 0.16 eV in r²SCAN. Their energies are used, but their structures weren't relaxed again. r²SCAN tends to overstate metals' magnetism. For the Ti interstitial: The potential's search left paths untried or unsettled that might be lower in the basal plane. The search found other magnetic states, lower by up to 0.13 eV in r²SCAN. Their energies are used, but their structures weren't relaxed again. r²SCAN tends to overstate metals' magnetism.", "r²SCAN": 3.2, "PBEsol": 3.26, "RPBE": 3.0}, {"member": "stoichiometric", "note": "For the Si interstitial: The search found other magnetic states, lower by up to 0.16 eV in r²SCAN. Their energies are used, but their structures weren't relaxed again. r²SCAN tends to overstate metals' magnetism. For the Ti interstitial: The potential's search left paths untried or unsettled that might be lower in the basal plane. The search found other magnetic states, lower by up to 0.13 eV in r²SCAN. Their energies are used, but their structures weren't relaxed again. r²SCAN tends to overstate metals' magnetism.", "r²SCAN": 4.13, "PBEsol": 3.95, "RPBE": 3.84}, {"member": "0.2 at.% more Si", "note": "For the Si interstitial: The search found other magnetic states, lower by up to 0.16 eV in r²SCAN. Their energies are used, but their structures weren't relaxed again. r²SCAN tends to overstate metals' magnetism.", "r²SCAN": 2.52, "PBEsol": 2.5, "RPBE": 2.37}], "agreement": {"margin": 0.05, "all methods": {"on_each_member's_sign": {"agree": 3, "disagree": 0}, "on_each_pair's_order": {"agree": 3, "disagree": 0}}, "PBEsol against r²SCAN": {"on_each_member's_sign": {"agree": 3, "disagree": 0}, "on_each_pair's_order": {"agree": 3, "disagree": 0}, "mean_difference": -0.0467, "mean_absolute_difference_as_percent_of_the_mean_size": 2.6, "mean_absolute_difference_in_changes_between_members_as_percent_of_their_mean_size": 14.9}, "RPBE against r²SCAN": {"on_each_member's_sign": {"agree": 3, "disagree": 0}, "on_each_pair's_order": {"agree": 3, "disagree": 0}, "mean_difference": -0.213, "mean_absolute_difference_as_percent_of_the_mean_size": 6.5, "mean_absolute_difference_in_changes_between_members_as_percent_of_their_mean_size": 8.7}}}, {"quantity": "the activation energy for carrying Ti through the bulk, in the direction where it's least, in eV", "methods_and_checks": ["Plane-wave DFT, on the structures of each member's meta-GGA, which began from a learned potential's search. PBEsol and RPBE are single points. An activation energy is the slope of the net transport's Arrhenius plot at 300 °C, with dilute defects in equilibrium, and includes their formation. In a compound a tracer's can be lower. This method missed its lab check. The main method differed from the measured values of 12 energies of vacancies' formation and migration by 12% on average; 5 elements' activation energies of self-diffusion by 3% on average; 5 elements' diffusion coefficients at high temperatures by a factor of 6.9 on average (all too low); 7 tracers' activation energies in compounds by 27% on average (5 too high); and 4 tracers' diffusion coefficients in compounds by a factor of 110 on average (all too low). Those are in Al, Co, Cu, Mo, MoSi2, Ni2Si, Ni3Al, NiAl, TiAl and W, and we found no firm value for Ru, Rh or Ir. Only the compounds' tracers were outside our limits. Compounds were taken as exactly stoichiometric, though a slight excess of one element can move their energies by more than these misses."], "members": [{"member": "0.2 at.% more Ti", "note": "For the Ti antisite with a vacancy: The potential's search left paths untried or unsettled that might be lower in the basal plane. The search found other magnetic states, lower by up to 0.16 eV in r²SCAN. Their energies are used, but their structures weren't relaxed again. r²SCAN tends to overstate metals' magnetism. For the Ti interstitial: The potential's search left paths untried or unsettled that might be lower in the basal plane. The search found other magnetic states, lower by up to 0.13 eV in r²SCAN. Their energies are used, but their structures weren't relaxed again. r²SCAN tends to overstate metals' magnetism.", "r²SCAN": 2.72, "PBEsol": 2.51, "RPBE": 2.72}, {"member": "stoichiometric", "note": "For the Si interstitial: The search found other magnetic states, lower by up to 0.16 eV in r²SCAN. Their energies are used, but their structures weren't relaxed again. r²SCAN tends to overstate metals' magnetism. For the Ti interstitial: The potential's search left paths untried or unsettled that might be lower in the basal plane. The search found other magnetic states, lower by up to 0.13 eV in r²SCAN. Their energies are used, but their structures weren't relaxed again. r²SCAN tends to overstate metals' magnetism.", "r²SCAN": 3.32, "PBEsol": 3.05, "RPBE": 3.27}, {"member": "0.2 at.% more Si", "note": "For the Si interstitial: The search found other magnetic states, lower by up to 0.16 eV in r²SCAN. Their energies are used, but their structures weren't relaxed again. r²SCAN tends to overstate metals' magnetism.", "r²SCAN": 3.4, "PBEsol": 3.75, "RPBE": 3.13}], "agreement": {"margin": 0.05, "all methods": {"on_each_member's_sign": {"agree": 3, "disagree": 0}, "on_each_pair's_order": {"agree": 2, "disagree": 1}}, "PBEsol against r²SCAN": {"on_each_member's_sign": {"agree": 3, "disagree": 0}, "on_each_pair's_order": {"agree": 3, "disagree": 0}, "mean_difference": -0.0433, "mean_absolute_difference_as_percent_of_the_mean_size": 8.8, "mean_absolute_difference_in_changes_between_members_as_percent_of_their_mean_size": 91.2}, "RPBE against r²SCAN": {"on_each_member's_sign": {"agree": 3, "disagree": 0}, "on_each_pair's_order": {"agree": 2, "disagree": 1}, "mean_difference": -0.107, "mean_absolute_difference_as_percent_of_the_mean_size": 3.4, "mean_absolute_difference_in_changes_between_members_as_percent_of_their_mean_size": 39.7}}}, {"quantity": "the activation energy for carrying whole formula units through the bulk, in the direction where it's least, in eV", "methods_and_checks": ["Plane-wave DFT, on the structures of each member's meta-GGA, which began from a learned potential's search. PBEsol and RPBE are single points. An activation energy is the slope of the net transport's Arrhenius plot at 300 °C, with dilute defects in equilibrium, and includes their formation. In a compound a tracer's can be lower. This method missed its lab check. The main method differed from the measured values of 12 energies of vacancies' formation and migration by 12% on average; 5 elements' activation energies of self-diffusion by 3% on average; 5 elements' diffusion coefficients at high temperatures by a factor of 6.9 on average (all too low); 7 tracers' activation energies in compounds by 27% on average (5 too high); and 4 tracers' diffusion coefficients in compounds by a factor of 110 on average (all too low). Those are in Al, Co, Cu, Mo, MoSi2, Ni2Si, Ni3Al, NiAl, TiAl and W, and we found no firm value for Ru, Rh or Ir. Only the compounds' tracers were outside our limits. Compounds were taken as exactly stoichiometric, though a slight excess of one element can move their energies by more than these misses."], "members": [{"member": "0.2 at.% more Ti", "note": "For the Ti antisite with a vacancy: The potential's search left paths untried or unsettled that might be lower in the basal plane. The search found other magnetic states, lower by up to 0.16 eV in r²SCAN. Their energies are used, but their structures weren't relaxed again. r²SCAN tends to overstate metals' magnetism. For the Ti interstitial: The potential's search left paths untried or unsettled that might be lower in the basal plane. The search found other magnetic states, lower by up to 0.13 eV in r²SCAN. Their energies are used, but their structures weren't relaxed again. r²SCAN tends to overstate metals' magnetism.", "r²SCAN": 3.2, "PBEsol": 3.26, "RPBE": 3.0}, {"member": "stoichiometric", "note": "For the Si interstitial: The search found other magnetic states, lower by up to 0.16 eV in r²SCAN. Their energies are used, but their structures weren't relaxed again. r²SCAN tends to overstate metals' magnetism. For the Ti interstitial: The potential's search left paths untried or unsettled that might be lower in the basal plane. The search found other magnetic states, lower by up to 0.13 eV in r²SCAN. Their energies are used, but their structures weren't relaxed again. r²SCAN tends to overstate metals' magnetism.", "r²SCAN": 4.13, "PBEsol": 3.95, "RPBE": 3.84}, {"member": "0.2 at.% more Si", "note": "For the Si interstitial: The search found other magnetic states, lower by up to 0.16 eV in r²SCAN. Their energies are used, but their structures weren't relaxed again. r²SCAN tends to overstate metals' magnetism.", "r²SCAN": 3.4, "PBEsol": 3.75, "RPBE": 3.13}], "agreement": {"margin": 0.05, "all methods": {"on_each_member's_sign": {"agree": 3, "disagree": 0}, "on_each_pair's_order": {"agree": 3, "disagree": 0}}, "PBEsol against r²SCAN": {"on_each_member's_sign": {"agree": 3, "disagree": 0}, "on_each_pair's_order": {"agree": 3, "disagree": 0}, "mean_difference": 0.0767, "mean_absolute_difference_as_percent_of_the_mean_size": 5.5, "mean_absolute_difference_in_changes_between_members_as_percent_of_their_mean_size": 57.0}, "RPBE against r²SCAN": {"on_each_member's_sign": {"agree": 3, "disagree": 0}, "on_each_pair's_order": {"agree": 3, "disagree": 0}, "mean_difference": -0.253, "mean_absolute_difference_as_percent_of_the_mean_size": 7.1, "mean_absolute_difference_in_changes_between_members_as_percent_of_their_mean_size": 9.7}}}]}